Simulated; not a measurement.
{"property": "how strain changes a point defect's energies", "host": "crystalline InGaZnO4 with Ga and Zn ordered", "formula": "InGaZnO4", "defect": "Li on a site of Zn paired with W on a site of In", "symbol": "Li_Zn–W_In", "method": "Plane-wave PAW DFT, in a supercell of 168 sites with one k-point away from Γ, Gaussian smearing of 0.01 eV and no symmetry, at 0 K and without vibrations, dispersion or spin–orbit coupling. Each charge starts from its own lowest site, structure and spin, which a search of many sites, rebonded shapes and random moves had found in r²SCAN and HSE06, without strain and with an older build. HSE06 relaxed the atoms to 0.005 eV/Å without strain, and to 0.01 at each strain of the series. DD-r²SCAN and r²SCAN each moved the atoms again, without strain. Each method has its own lattice and elastic constants, and its cutoff's middle is 510 eV in HSE06, 570 eV in DD-r²SCAN and 570 eV in r²SCAN. DD-r²SCAN is a dielectric-dependent global hybrid on r²SCAN, whose 24.7% of exact exchange is the inverse of r²SCAN's optical permittivity. Each relaxed cell was searched for lower electronic states, with an open shell's net spin held. A strained one starts from the unstrained structure and magnetic order, so another form may come lower under strain. Dipoles come from the stress less the perfect supercell's, averaged over the defect's own symmetry. Charged formation energies have Kumagai and Oba's correction, with r²SCAN's static permittivity and its slope in the strain. Their dipoles take the band edge's own slope, in place of the program's estimated offset.", "known_error": "Against measurements, and as a share of their mean size, HSE06 missed the volumes of 12 dopants in Si, Ge, GaAs and diamond by 20% on average, the pressure shifts of 16 levels in Si, Ge, GaAs and InP by 19%, and the traceless dipoles of 6 defects in Si and diamond by 26%, with every clear sign right. Most of those levels' shifts are largely the band's own. No other host was checked, and so no oxide or nitride.", "definitions": "Strain and stress are positive in tension. The conventional cell's a lies along x and its b in the plane of x and y, and tensors are listed as xx, yy, zz, yz, xz and xy. The elastic dipole is minus the formation energy's slope in the strain, with the atoms' chemical potentials fixed. The relaxation volume is that energy's slope in the pressure, where 1 Å³ is 6.24 meV/GPa. It's the crystal's change of volume at a fixed number of sites. An atom's listed neighbours are only its nearest, and may leave out bonds that are over about a tenth longer. A charged defect's values depend on where its electrons go, and have the Fermi level tied to the valence band's top unless they name the conduction band. Where a strain splits either edge, dipoles and slopes take its mean, while the series takes the highest valence state and the lowest conduction one. Under biaxial strain the crystal is a film on the named plane with a free face, and under uniaxial stress a bar along the named direction with free sides, both by linear elasticity. The values hold only for the printed form and its copies under the host's symmetry. Any form on an unlike site or along an unlike bond wasn't strained, though it can lie close in energy and have slopes of the other sign.", "notes": ["All the methods share a supercell and k-point that needn't have the host's symmetry. Where an unpaired electron has nearly equal orbitals to choose from, that can pick one or turn the dipole.", "At a biaxial strain of +1% in HSE06, the charge +2 may have changed its form, as an atom moved 0.31 Å.", "At a biaxial strain of +2% in HSE06, the charge +2 may have changed its form, as an atom moved 0.36 Å."], "host_crystal": {"space_group": "P2/m", "a_b_c_Å": {"HSE06": [5.751, 3.292, 8.862], "DD-r²SCAN": [5.718, 3.272, 8.774], "r²SCAN": [5.758, 3.296, 8.828]}, "β_in_HSE06_degrees": 103.1, "volume_per_atom_Å3": {"HSE06": 11.67, "DD-r²SCAN": 11.42, "r²SCAN": 11.65}, "bulk_modulus_GPa": {"HSE06": 171, "DD-r²SCAN": 189, "r²SCAN": 176}, "elastic_constants_in_HSE06_GPa": {"C11": 278, "C12": 146, "C13": 133, "C15": 8, "C22": 283, "C23": 132, "C25": -10, "C33": 206, "C35": 2, "C44": 73, "C46": -11, "C55": 71, "C66": 66}, "band_gap_eV": {"HSE06": 3.03, "DD-r²SCAN": 4.2, "r²SCAN": 1.79}, "gap_under_pressure_meV_per_GPa": {"HSE06": 23.1, "DD-r²SCAN": 23.0, "r²SCAN": 19.7}, "dipole_to_add_per_unit_charge_for_the_conduction_band_in_HSE06_eV": [6.1, 8.3, 1.0, 0.0, 0.0, 0.0]}, "states": [{"charge": 2, "net_spin_μB": 0, "structure_in_HSE06": {"point_group_within_0.1_Å": "1", "in_words": "One Li has 5 O at 1.95 to 2.25 Å, and lies 0.21 Å from a site of Zn, which in the perfect crystal has 5 neighbours at a mean 2.06 Å. One W has 6 O at 1.83 to 2.05 Å, and lies on a site of In, which in the perfect crystal has 6 neighbours at a mean 2.19 Å. The host's other largest moves are O by 0.59 Å, In by 0.56 Å, O by 0.43 Å and O by 0.37 Å.", "nearest_atoms_Å": ["W -0.96 0.01 1.60", "Li 0.96 -0.01 -1.59", "O 0.58 -0.06 0.62", "O -0.37 1.34 2.74", "O -0.33 -1.45 2.69", "O 1.98 -1.66 -1.80", "O -1.85 1.37 0.52", "O 2.02 1.59 -1.19", "O -1.02 -0.01 -1.78", "O -1.86 -1.47 0.52", "O -2.76 -0.04 2.58", "O 1.09 0.04 -3.73", "In 2.07 1.64 1.08"]}, "Bader_charges_and_volumes_in_HSE06": "Li +0.90 e and 3.0 Å³; W +3.24 e and 8.6 Å³; the perfect host's Ga +1.99 e and 8.0 Å³; the perfect host's In +1.98 e and 11.6 Å³; the perfect host's O -1.33 e and 13.1 Å³; the perfect host's Zn +1.35 e and 9.8 Å³", "elastic_dipole_eV": {"HSE06": [3.5, -8.3, 12.1, -0.2, -1.0, 0.5], "DD-r²SCAN": [3.0, -8.5, 11.3, -0.2, -1.1, 0.5], "r²SCAN": [2.7, -7.5, 11.3, -0.1, -1.4, 0.6]}, "relaxation_volume_Å3": {"HSE06": 4.9, "DD-r²SCAN": 3.6, "r²SCAN": 3.7}, "relaxation_volume_with_the_Fermi_level_at_the_conduction_band_Å3": {"HSE06": 12.3, "DD-r²SCAN": 10.9, "r²SCAN": 10.1}, "slopes_of_the_formation_energy": {"meV_per_%_of_biaxial_strain": {"(0 0 1)": {"HSE06": 205, "DD-r²SCAN": 195, "r²SCAN": 188}}, "meV_per_%_of_strain_under_uniaxial_stress": {"[1 0 0]": {"HSE06": -8, "DD-r²SCAN": -15, "r²SCAN": -8}}}}, {"charge": 1, "net_spin_μB": 1, "structure_in_HSE06": {"point_group_within_0.04_Å": "1", "in_words": "One Li has 3 O at 1.94 to 1.99 Å and 2 O at 2.23 to 2.24 Å, and lies 0.21 Å from a site of Zn, which in the perfect crystal has 5 neighbours at a mean 2.06 Å. One W has 6 O at 1.85 to 2.08 Å, and lies on a site of In, which in the perfect crystal has 6 neighbours at a mean 2.19 Å. The largest moments, in μB, are 0.78 on W.", "nearest_atoms_Å": ["Li 0.46 -0.81 1.57", "W -0.46 0.81 -1.56", "O 0.37 -0.58 -0.66", "O -0.55 0.83 1.84", "O -0.55 -2.46 1.79", "O 2.44 -0.81 1.65", "O -1.32 2.26 -2.60", "O 0.44 2.34 -0.64", "O -2.20 0.82 -0.53", "O -1.41 -0.67 -2.59", "O 1.28 0.86 -2.70", "O 0.36 -0.82 3.80"]}, "Bader_charges_and_volumes_in_HSE06": "Li +0.90 e and 3.0 Å³; W +2.90 e and 9.9 Å³", "elastic_dipole_eV": {"HSE06": [-4.7, -7.6, 0.7, -0.3, 0.0, 1.5], "DD-r²SCAN": [-4.7, -7.6, -0.1, -0.2, -0.2, 1.4], "r²SCAN": [-4.3, -7.0, 0.6, -0.2, -0.3, 1.3]}, "relaxation_volume_Å3": {"HSE06": -2.4, "DD-r²SCAN": -2.7, "r²SCAN": -2.5}, "relaxation_volume_with_the_Fermi_level_at_the_conduction_band_Å3": {"HSE06": 1.3, "DD-r²SCAN": 1.0, "r²SCAN": 0.7}, "slopes_of_the_formation_energy": {"meV_per_%_of_biaxial_strain": {"(0 0 1)": {"HSE06": 132, "DD-r²SCAN": 123, "r²SCAN": 120}}, "meV_per_%_of_strain_under_uniaxial_stress": {"[1 0 0]": {"HSE06": 26, "DD-r²SCAN": 20, "r²SCAN": 20}}}}, {"charge": 0, "net_spin_μB": 2, "structure_in_HSE06": {"point_group_within_0.04_Å": "1", "in_words": "One Li has 4 O at 1.96 to 2.05 Å, and lies on a site of Zn, which in the perfect crystal has 5 neighbours at a mean 2.06 Å. One W has 6 O at 1.98 to 2.13 Å, and lies on a site of In, which in the perfect crystal has 6 neighbours at a mean 2.19 Å. The largest moments, in μB, are 1.56 on W.", "nearest_atoms_Å": ["Li 0.46 -0.81 1.50", "W -0.45 0.81 -1.49", "O -0.56 0.81 1.93", "O -0.55 -2.46 1.90", "O 0.47 -0.68 -0.55", "O 2.45 -0.82 1.76", "O 0.47 2.34 -0.54", "O -1.42 -0.67 -2.49", "O -1.41 2.34 -2.48", "O -2.29 0.83 -0.43", "O 1.37 0.82 -2.59"]}, "Bader_charges_and_volumes_in_HSE06": "Li +0.90 e and 3.1 Å³; W +2.50 e and 11.4 Å³", "elastic_dipole_eV": {"HSE06": [-4.1, -7.0, -5.1, -0.1, 0.1, 0.0], "DD-r²SCAN": [-4.1, -7.0, -5.8, -0.1, -0.1, 0.0], "r²SCAN": [-3.7, -6.8, -5.4, -0.1, 0.1, 0.0]}, "relaxation_volume_Å3": {"HSE06": -5.0, "DD-r²SCAN": -4.8, "r²SCAN": -4.9}, "slopes_of_the_formation_energy": {"meV_per_%_of_biaxial_strain": {"(0 0 1)": {"HSE06": 45, "DD-r²SCAN": 39, "r²SCAN": 38}}, "meV_per_%_of_strain_under_uniaxial_stress": {"[1 0 0]": {"HSE06": -4, "DD-r²SCAN": -7, "r²SCAN": -8}}}}], "levels": [{"transition": "(+2/+1)", "notes": ["These charges' lowest forms are different centres, on unlike sites, along unlike axes or with their parts exchanged. So this level and its shifts hold only if the defect can move from one to the other."], "above_the_valence_band_eV": {"HSE06": 2.36, "DD-r²SCAN": 2.65, "r²SCAN": 1.47}, "growth_of_its_distance_from_the_valence_band_meV_per_GPa": {"HSE06": -45, "DD-r²SCAN": -39, "r²SCAN": -39}, "growth_of_its_distance_from_the_conduction_band_meV_per_GPa": {"HSE06": 68, "DD-r²SCAN": 62, "r²SCAN": 59}}, {"transition": "(+1/0)", "notes": ["In r²SCAN it lies outside the gap."], "above_the_valence_band_eV": {"HSE06": 3.01, "DD-r²SCAN": 3.41, "r²SCAN": 2.14}, "growth_of_its_distance_from_the_valence_band_meV_per_GPa": {"HSE06": -16, "DD-r²SCAN": -13, "r²SCAN": -15}, "growth_of_its_distance_from_the_conduction_band_meV_per_GPa": {"HSE06": 39, "DD-r²SCAN": 36, "r²SCAN": 35}}], "agreement_of_the_methods": "Each of the defect's volumes and slopes has 3 methods. Of the 15 that aren't close to zero, they agree on every sign, and their range is a median 14% of the largest size. They agree on the order of the charges' volumes.", "series_in_HSE06": {"hydrostatic_pressure": {"volume_change_%": [-1.5, 0.0, 1.5], "pressure_GPa": [2.68, 0.0, -2.45], "band_gap_eV": [3.092, 3.032, 2.974], "charge_+2": {"change_in_formation_energy_meV": [79, 0, -95], "the_same_at_the_conduction_band_meV": [198, 0, -212], "mean_distance_from_Li_to_its_4_nearest_O_Å": [1.993, 2.01, 2.026], "mean_distance_from_W_to_its_5_nearest_O_Å": [1.915, 1.917, 1.921]}, "charge_+1": {"change_in_formation_energy_meV": [-45, 0, 30], "the_same_at_the_conduction_band_meV": [15, 0, -28], "mean_distance_from_Li_to_its_3_nearest_O_Å": [1.938, 1.955, 1.973], "mean_distance_from_W_to_its_5_nearest_O_Å": [1.975, 1.979, 1.982]}, "charge_0": {"change_in_formation_energy_meV": [-86, 0, 73], "mean_distance_from_Li_to_its_4_nearest_O_Å": [1.978, 2.0, 2.024], "mean_distance_from_W_to_its_6_nearest_O_Å": [2.054, 2.059, 2.065]}, "(+2/+1)_between_different_centres_above_the_valence_band_eV": [2.233, 2.357, 2.482], "(+1/0)_above_the_valence_band_eV": [2.968, 3.01, 3.053], "notes": ["At +1.5%, (+1/0) lies in the conduction band, so the charge 0 isn't stable in the gap there, though the supercell holds it."]}, "biaxial_strain_on_(0 0 1)": {"strain_%": [-2.0, -1.0, 0.0, 1.0, 2.0], "stress_GPa": [-5.47, -2.64, 0.0, 2.47, 4.77], "volume_change_per_unit_strain": 0.71, "band_gap_eV": [3.303, 3.166, 3.032, 2.904, 2.783], "rise_of_the_valence_top_beyond_its_mean_slope_meV": [0, 0, 0, -1, -5], "charge_+2": {"change_in_formation_energy_meV": [-490, -226, 0, 166, 301], "the_same_at_the_conduction_band_meV": [51, 41, 0, -91, -198], "mean_distance_from_Li_to_its_4_nearest_O_Å": [1.985, 1.995, 2.01, 2.027, 2.043], "mean_distance_from_W_to_its_5_nearest_O_Å": [1.923, 1.918, 1.917, 1.911, 1.91]}, "charge_+1": {"change_in_formation_energy_meV": [-246, -129, 0, 135, 268], "the_same_at_the_conduction_band_meV": [25, 4, 0, 7, 19], "mean_distance_from_Li_to_its_3_nearest_O_Å": [1.904, 1.929, 1.955, 1.982, 2.008], "mean_distance_from_W_to_its_5_nearest_O_Å": [1.97, 1.975, 1.979, 1.983, 1.988]}, "charge_0": {"change_in_formation_energy_meV": [-87, -44, 0, 46, 91], "mean_distance_from_Li_to_its_4_nearest_O_Å": [1.964, 1.983, 2.0, 2.017, 2.034], "mean_distance_from_W_to_its_6_nearest_O_Å": [2.048, 2.054, 2.059, 2.065, 2.071]}, "(+2/+1)_between_different_centres_above_the_valence_band_eV": [2.602, 2.454, 2.357, 2.327, 2.324], "(+1/0)_above_the_valence_band_eV": [3.168, 3.095, 3.01, 2.92, 2.833], "notes": ["At +1% and +2%, (+1/0) lies in the conduction band, so the charge 0 isn't stable in the gap there, though the supercell holds it."]}, "uniaxial_stress_along_[1 0 0]": {"strain_%": [-1.0, 0.0, 1.0], "stress_GPa": [-1.73, 0.0, 1.7], "volume_change_per_unit_strain": 0.24, "band_gap_eV": [3.063, 3.032, 3.002], "charge_+2": {"change_in_formation_energy_meV": [-2, 0, -14], "the_same_at_the_conduction_band_meV": [59, 0, -75], "mean_distance_from_Li_to_its_4_nearest_O_Å": [2.006, 2.01, 2.014], "mean_distance_from_W_to_its_5_nearest_O_Å": [1.921, 1.917, 1.913]}, "charge_+1": {"change_in_formation_energy_meV": [-26, 0, 27], "the_same_at_the_conduction_band_meV": [5, 0, -3], "mean_distance_from_Li_to_its_3_nearest_O_Å": [1.945, 1.955, 1.967], "mean_distance_from_W_to_its_5_nearest_O_Å": [1.978, 1.979, 1.98]}, "charge_0": {"change_in_formation_energy_meV": [4, 0, -2], "mean_distance_from_Li_to_its_4_nearest_O_Å": [1.993, 2.0, 2.008], "mean_distance_from_W_to_its_6_nearest_O_Å": [2.057, 2.059, 2.062]}, "(+2/+1)_between_different_centres_above_the_valence_band_eV": [2.333, 2.357, 2.398], "(+1/0)_above_the_valence_band_eV": [3.04, 3.01, 2.98]}}, "run_times": ["HSE06 relaxation and search for lower states of the perfect supercell, in the DFT code (168 atoms): 39 s on one H100.", "HSE06 relaxation and search for lower states, in the DFT code, 3 runs (168 atoms): 33 to 48 s each on one H200.", "HSE06 relaxations and searches for lower states under strain of the perfect supercell, in the DFT code, 3 runs (168 atoms): 62 to 110 s each on one H200.", "HSE06 relaxations and searches for lower states under strain, in the DFT code, 3 runs (168 atoms): 215 to 335 s each on one H200.", "DD-r²SCAN relaxation and search for lower states of the perfect supercell, in the DFT code (168 atoms): 48 s on one H200.", "DD-r²SCAN relaxation and search for lower states, in the DFT code, 3 runs (168 atoms): 47 to 67 s each on one H200.", "r²SCAN relaxation and search for lower states of the perfect supercell, in the DFT code (168 atoms): 88 s on 16 vCPUs (AMD EPYC).", "r²SCAN relaxation and search for lower states, in the DFT code, 3 runs (168 atoms): 155 to 320 s each on 16 vCPUs (AMD EPYC, Intel Xeon)."]}